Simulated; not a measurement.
{"material": "R3m NiS(02-21) on P4₂/mcm AgTaF₆(110)", "family": "metals on semiconductors and insulators", "design": {"substrate": "AgTaF6", "film": "NiS", "fit": 1}, "method": "One abrupt interface between two stoichiometric slabs in vacuum, at 0 K, with the film strained to the substrate. Indices are on the axes of each space group's standard setting. Each crystal was relaxed beforehand in r²SCAN+rVV10 in VASP. The learned potential PET-MAD ranked its faces and endings, and with D3 chose the arrangement, and but for magnetic metals and some other magnets set the film's thinning and inner displacements and each slab's far face, which DFT holds as they are. r²SCAN+rVV10 in our DFT code (PAW, 480 eV, dipole correction) relaxed up to 6 Å on each side of the interface, and the same atoms of each slab alone, for up to three pairs of endings. The values are those of the pair with the highest work of separation less the cost of its two cuts, which is the potential's less what the bare slabs gain in DFT. Band edges are those of the unstrained bulk crystals in HSE06, plus any spin–orbit shift from r²SCAN in VASP, lined up by the atoms' potentials in each slab's middle, and followed to the interface along any field there.", "check_against_measurements": {"summary": "The barriers were compared with published measurements on 249 pairs, whatever face was measured and with a pair's two barriers related by its measured gap, and were 0.45 eV off for electrons and 0.53 for holes (root mean square), with the largest misses on wide gaps. Their differences between two substrates under one metal beat predicting none, though for electrons only narrowly without the gaps of over 5 eV, but those between two metals on one substrate didn't: they were 0.44 eV off against 0.38, though 70% of those measured at 0.2 eV or more had the right sign. The works were compared with those of 62 pairs, mostly from liquid drops on ceramics or glass and then raised by 28% (the median by which the solid metals' calculated surface energies exceed their liquids' measured surface tensions), and were 0.76 J/m² too high on average, most of all on nitrides, SiC and diamond, and their differences were worse than predicting none (1.04 against 0.54 J/m²). The dipole is unchecked. Where two metals' barriers were calculated to differ by 0.65 eV or more, the measured difference was typically a third of that, so a ranking of metals is the calculation's, and may not hold in real contacts. The 25 electron barriers that were calculated at 0.6 eV or less, with 1.5 eV or more for holes, were 0.5 eV too low on average. About a fifth of the library was added after this comparison: most of its magnets, ordered alloys and semimetals, every crystal of over 24 atoms, and those with Pr, Nd or a noble gas. Eleven electron barriers with those metals, seven of them Cr's, were then 0.77 eV off, or 0.43 without Cr on BN, which was 2.2 eV too low. Three more were stopped unfinished.", "properties": {"electron barrier": {"bar": "missed, with an error in a change of substrate of 0.63 eV, against a bar of 0.40 and 1.31 for predicting no change", "least_change_taken_as_resolved": "0.65 eV"}, "hole barrier": {"bar": "missed, with an error in a change of substrate of 0.80 eV, against a bar of 0.40 and 1.71 for predicting no change", "least_change_taken_as_resolved": "0.8 eV"}}, "failed": {"a barrier's change between two metals on one substrate": "an error of 0.44 eV, against a bar of 0.40 and 0.38 for predicting no change", "work of separation": "an error in a change of 1.04 J/m², against a bar of 0.45 and 0.54 for predicting no change"}}, "known_limit": "Against measurements of liquid metals on crystals with a gap, this method's works of separation did worse than predicting no change. They are those of ideal, clean faces, and can be many times the measured ones, above all on diamond, SiC and nitrides.", "warnings": ["Nothing tests how far the two crystals would react in time, or whether this interface could be grown. Other faces, endings or oxygen contents can give very different values."], "caution": "Some of these results are doubtful; see the notes after them.", "substrate": {"formula": "AgTaF6", "space_group": "P4_2/mcm", "lattice_lengths_A": [4.951, 4.951, 9.277], "face": "(110)", "cells_in_the_ending": 1, "outer_planes_before_relaxing": "F, F₂ at 0.6 Å, Ag₂Ta₂F₆ at 1.9 Å (the cut goes through a plane of F₃, and leaves it partly filled, with F)", "on_the_relaxed_bare_face": "each element's outermost atom lies at a depth of 0.0 Å for F, 1.8 Å for Ta and 1.9 Å for Ag", "hse06_gap_eV": 5.2, "r2scan_rvv10_gap_without_spin_orbit_coupling_eV": 3.81, "spin_orbit_coupling_included": true, "bare_ionisation_energy_eV": 8.39, "bare_electron_affinity_eV": 3.19}, "film": {"formula": "NiS", "space_group": "R3m", "lattice_lengths_A": [9.471, 9.471, 3.118], "face": "(02-21)", "cells_in_the_ending": 1, "outer_planes_before_relaxing": "Ni, S₂ at 0.9 Å, Ni₂ at 1.2 Å, S at 1.7 Å", "on_the_relaxed_bare_face": "each element's outermost atom lies at a depth of 0.0 Å for S and 0.6 Å for Ni", "note": "The lattice lengths are the unstrained crystal's, and the bare levels the strained film's.", "bare_work_function_eV": 5.33}, "fit": "2 cells of NiS(02-21) on 1 of AgTaF₆(110), with [01-1-4] along [1-10], in 65.0 Å² and 156 atoms; the film is strained by +1.9% and −2.1% in the plane and +0.0% along its normal", "values": {"electron_barrier_eV": 2.99, "hole_barrier_eV": 2.21, "work_of_separation_J_per_m2": 0.5, "shortest_distance_across_A": 2.11, "interface_dipole_eV": -0.86}, "standard_errors": {}, "definitions": {"electron_barrier_eV": "The substrate's conduction edge less the Fermi level.", "hole_barrier_eV": "The Fermi level less the substrate's valence edge.", "work_of_separation_J_per_m2": "The energy to part the interface into two relaxed slabs, with the film still strained.", "shortest_distance_across_A": "The shortest distance between an atom of the substrate and one of the film.", "interface_dipole_eV": "How far joining raises the film's levels against the substrate's, from where a common vacuum level puts them."}, "search": ["the learned potential PET-MAD, with D3's dispersion, relaxed 32 placings, and has a work of separation of 0.43 J/m² for this one", "AgTaF₆ ends, before relaxing and in one cell of its face, in F, F₂ at 0.6 Å, Ag₂Ta₂F₆ at 1.9 Å (the cut goes through a plane of F₃, and leaves it partly filled, with F)", "NiS ends, before relaxing and in one cell of its face, in Ni, S₂ at 0.9 Å, Ni₂ at 1.2 Å, S at 1.7 Å"], "other_endings": [], "bonding": "shortest distance across 2.11 Å (Ni–F, the film's atom first); contacts within 1.17 times their covalent radii and 0.7 Å of both atoms' shortest: Ni–F 1.5 per nm² at 2.11 Å, S–Ag 3.1 per nm² at 2.52–2.54 Å, Ni–Ag 1.5 per nm² at 2.71 Å", "structure": {"cell_A": [[7.002, 0.0, 0.0], [0.0, 9.277, 0.0], [0.0, 0.0, 48.0]], "symbols": "F F F Ag Ag Ta Ta F F F F F F F F F F F F Ag Ag Ta Ta F F F F F F F F F F F F Ag Ag Ta Ta F F F F F F F F F F F F Ag Ag Ta Ta F F F F F F F F F F F F Ag Ag Ta Ta F F F F F F F F F F F F Ag Ag Ta Ta F F F F F F F F F S Ni Ni S S Ni S Ni Ni S S Ni S Ni Ni S S Ni S Ni Ni S S Ni S Ni Ni S S Ni S Ni Ni S S Ni S Ni Ni S S Ni S Ni Ni S S Ni S Ni Ni S S Ni S Ni Ni S S Ni", "substrate_atoms": 96, "positions_from_the_learned_potential_A": [[6.99, 9.27, 7.34], [7.0, 3.29, 7.84], [0.0, 5.98, 7.85], [3.49, 2.41, 9.35], [3.49, 6.87, 9.35], [6.99, 9.27, 9.2], [7.0, 4.63, 9.15], [5.06, 4.64, 9.18], [1.94, 4.63, 9.19], [5.6, 7.95, 9.24], [1.39, 1.31, 9.22], [1.39, 7.95, 9.24], [5.59, 1.32, 9.23], [7.0, 5.95, 10.56], [7.0, 3.32, 10.55], [3.49, 9.28, 10.93], [6.99, 0.01, 11.12], [3.5, 3.31, 11.49], [3.51, 5.96, 11.49], [7.0, 2.37, 12.74], [7.0, 6.9, 12.74], [3.5, 0.0, 12.85], [3.5, 4.64, 12.86], [1.59, 4.64, 12.84], [5.41, 4.64, 12.84], [2.15, 7.94, 12.84], [4.86, 1.34, 12.84], [4.85, 7.94, 12.84], [2.15, 1.34, 12.85], [3.5, 5.98, 14.2], [3.5, 3.3, 14.2], [0.0, 0.0, 14.43], [3.5, 0.0, 14.76], [0.0, 3.3, 14.99], [0.0, 5.98, 14.99], [3.5, 2.32, 16.34], [3.5, 6.96, 16.34], [0.0, 0.0, 16.34], [0.0, 4.64, 16.34], [5.09, 4.64, 16.34], [1.91, 4.64, 16.34], [5.64, 7.94, 16.34], [1.36, 1.34, 16.34], [1.36, 7.94, 16.34], [5.64, 1.34, 16.34], [0.0, 5.98, 17.7], [0.0, 3.3, 17.7], [3.5, 0.0, 17.93], [0.0, 0.0, 18.26], [3.5, 3.3, 18.49], [3.5, 5.98, 18.49], [0.0, 2.32, 19.84], [0.0, 6.96, 19.84], [3.5, 0.0, 19.84], [3.5, 4.64, 19.84], [1.59, 4.64, 19.84], [5.42, 4.64, 19.84], [2.14, 7.94, 19.84], [4.86, 1.34, 19.84], [4.86, 7.94, 19.84], [2.14, 1.34, 19.84], [3.5, 5.98, 21.2], [3.5, 3.3, 21.2], [0.0, 0.0, 21.43], [3.5, 0.0, 21.76], [0.0, 3.3, 21.99], [0.0, 5.98, 21.99], [3.64, 2.39, 23.33], [3.7, 7.12, 23.21], [0.15, 0.08, 23.34], [0.1, 4.64, 23.36], [5.18, 4.65, 23.46], [1.99, 4.56, 23.22], [5.82, 8.0, 23.52], [1.48, 1.41, 23.09], [1.45, 7.97, 23.31], [5.73, 1.35, 23.36], [0.23, 5.94, 24.72], [0.13, 3.3, 24.75], [3.38, 0.06, 24.72], [0.32, 0.31, 25.22], [3.35, 3.28, 25.51], [3.18, 5.99, 25.25], [0.07, 2.41, 27.04], [0.28, 6.41, 27.99], [3.67, 9.16, 26.57], [3.49, 4.78, 26.65], [1.58, 4.63, 26.96], [5.38, 4.87, 26.56], [2.18, 7.99, 26.8], [4.98, 1.26, 26.47], [4.93, 7.79, 26.21], [2.41, 1.25, 27.03], [3.46, 6.11, 27.99], [3.74, 3.56, 28.14], [4.28, 8.9, 28.42], [6.69, 0.12, 40.66], [5.07, 8.16, 40.06], [5.07, 1.35, 40.06], [6.24, 6.34, 40.14], [6.24, 3.18, 40.13], [1.39, 0.12, 39.25], [4.89, 0.12, 38.25], [6.61, 3.52, 37.92], [6.61, 6.01, 37.92], [0.79, 1.66, 37.58], [0.78, 7.86, 37.58], [6.45, 0.12, 36.66], [3.02, 0.13, 35.92], [1.21, 8.19, 35.4], [1.22, 1.35, 35.4], [5.88, 1.68, 35.1], [5.87, 7.85, 35.09], [4.53, 0.12, 34.24], [1.13, 0.17, 33.41], [6.3, 8.18, 32.95], [6.25, 1.36, 32.91], [0.52, 6.35, 32.67], [0.39, 3.24, 32.63], [2.74, 0.14, 31.71], [6.14, 9.23, 30.96], [1.14, 3.35, 30.57], [1.01, 6.06, 30.57], [2.54, 1.73, 30.01], [2.06, 7.89, 30.06], [0.9, 0.4, 29.83], [3.19, 4.76, 40.66], [1.57, 3.53, 40.06], [1.56, 5.99, 40.06], [2.74, 1.7, 40.14], [2.74, 7.82, 40.13], [4.89, 4.76, 39.25], [1.39, 4.76, 38.25], [3.11, 8.15, 37.92], [3.11, 1.37, 37.92], [4.29, 6.3, 37.58], [4.28, 3.23, 37.58], [2.95, 4.76, 36.66], [6.52, 4.76, 35.92], [4.71, 3.55, 35.4], [4.72, 5.98, 35.4], [2.38, 6.32, 35.1], [2.37, 3.21, 35.09], [1.03, 4.76, 34.25], [4.63, 4.77, 33.44], [2.77, 3.54, 32.94], [2.8, 5.98, 32.92], [3.97, 1.68, 32.67], [3.99, 7.8, 32.54], [6.21, 4.87, 31.8], [2.79, 4.72, 30.95], [4.37, 8.03, 30.4], [4.73, 1.62, 30.62], [5.72, 6.1, 30.0], [6.31, 2.75, 29.43], [4.72, 4.13, 29.96]], "relaxed_positions_A": [[6.99, 9.27, 7.34], [7.0, 3.29, 7.84], [0.0, 5.98, 7.85], [3.49, 2.41, 9.35], [3.49, 6.87, 9.35], [6.99, 9.27, 9.2], [7.0, 4.63, 9.15], [5.06, 4.64, 9.18], [1.94, 4.63, 9.19], [5.6, 7.95, 9.24], [1.39, 1.31, 9.22], [1.39, 7.95, 9.24], [5.59, 1.32, 9.23], [7.0, 5.95, 10.56], [7.0, 3.32, 10.55], [3.49, 9.28, 10.93], [6.99, 0.01, 11.12], [3.5, 3.31, 11.49], [3.51, 5.96, 11.49], [7.0, 2.37, 12.74], [7.0, 6.9, 12.74], [3.5, 0.0, 12.85], [3.5, 4.64, 12.86], [1.59, 4.64, 12.84], [5.41, 4.64, 12.84], [2.15, 7.94, 12.84], [4.86, 1.34, 12.84], [4.85, 7.94, 12.84], [2.15, 1.34, 12.85], [3.5, 5.98, 14.2], [3.5, 3.3, 14.2], [0.0, 0.0, 14.43], [3.5, 0.0, 14.76], [0.0, 3.3, 14.99], [0.0, 5.98, 14.99], [3.5, 2.32, 16.34], [3.5, 6.96, 16.34], [0.0, 0.0, 16.34], [0.0, 4.64, 16.34], [5.09, 4.64, 16.34], [1.91, 4.64, 16.34], [5.64, 7.94, 16.34], [1.36, 1.34, 16.34], [1.36, 7.94, 16.34], [5.64, 1.34, 16.34], [0.0, 5.98, 17.7], [0.0, 3.3, 17.7], [3.5, 0.0, 17.93], [0.0, 0.0, 18.26], [3.5, 3.3, 18.49], [3.5, 5.98, 18.49], [0.0, 2.32, 19.84], [0.0, 6.96, 19.84], [3.5, 0.0, 19.84], [3.5, 4.64, 19.84], [1.59, 4.64, 19.84], [5.42, 4.64, 19.84], [2.14, 7.94, 19.84], [4.86, 1.34, 19.84], [4.86, 7.94, 19.84], [2.14, 1.34, 19.84], [3.5, 5.98, 21.2], [3.5, 3.3, 21.2], [0.0, 0.0, 21.43], [3.5, 0.0, 21.76], [0.0, 3.3, 21.99], [0.0, 5.98, 21.99], [3.64, 2.36, 23.33], [3.7, 7.09, 23.22], [0.16, 0.07, 23.34], [0.1, 4.64, 23.36], [5.18, 4.65, 23.47], [1.99, 4.57, 23.22], [5.82, 8.0, 23.53], [1.49, 1.41, 23.1], [1.46, 7.97, 23.3], [5.73, 1.34, 23.36], [0.24, 5.93, 24.73], [0.14, 3.29, 24.73], [3.41, 0.03, 24.72], [0.34, 0.31, 25.22], [3.36, 3.29, 25.49], [3.17, 5.99, 25.26], [0.15, 2.28, 27.02], [0.2, 6.34, 27.93], [3.68, 9.14, 26.58], [3.5, 4.77, 26.65], [1.59, 4.58, 26.99], [5.39, 4.9, 26.53], [2.18, 7.99, 26.78], [4.98, 1.25, 26.47], [4.94, 7.77, 26.23], [2.42, 1.25, 27.01], [3.44, 6.11, 27.98], [3.81, 3.56, 28.12], [4.28, 8.89, 28.43], [6.7, 0.13, 40.65], [5.07, 8.17, 40.05], [5.07, 1.36, 40.05], [6.25, 6.34, 40.13], [6.24, 3.18, 40.12], [1.4, 0.13, 39.24], [4.9, 0.13, 38.24], [6.61, 3.52, 37.91], [6.61, 6.01, 37.91], [0.79, 1.66, 37.57], [0.79, 7.87, 37.57], [6.45, 0.13, 36.65], [3.03, 0.13, 35.91], [1.21, 8.19, 35.39], [1.22, 1.35, 35.39], [5.89, 1.68, 35.09], [5.88, 7.85, 35.08], [4.52, 0.12, 34.23], [1.13, 0.18, 33.37], [6.28, 8.17, 32.93], [6.25, 1.34, 32.9], [0.51, 6.34, 32.65], [0.39, 3.24, 32.62], [2.71, 0.18, 31.64], [6.13, 9.26, 30.98], [1.11, 3.39, 30.53], [0.96, 6.09, 30.52], [2.52, 1.81, 29.96], [1.98, 7.97, 30.01], [0.85, 0.53, 29.87], [3.2, 4.76, 40.65], [1.57, 3.53, 40.05], [1.57, 6.0, 40.05], [2.74, 1.7, 40.13], [2.74, 7.82, 40.12], [4.9, 4.76, 39.24], [1.4, 4.76, 38.24], [3.11, 8.16, 37.91], [3.11, 1.37, 37.91], [4.29, 6.3, 37.57], [4.29, 3.23, 37.57], [2.95, 4.77, 36.65], [6.53, 4.77, 35.91], [4.72, 3.55, 35.39], [4.72, 5.99, 35.39], [2.39, 6.32, 35.09], [2.37, 3.21, 35.08], [1.03, 4.77, 34.25], [4.63, 4.8, 33.39], [2.77, 3.57, 32.91], [2.79, 5.99, 32.89], [3.96, 1.69, 32.66], [3.96, 7.82, 32.51], [6.2, 4.85, 31.71], [2.78, 4.72, 30.91], [4.33, 8.06, 30.37], [4.67, 1.61, 30.59], [5.68, 6.11, 29.95], [6.34, 2.62, 29.37], [4.76, 4.07, 29.96]], "largest_force_eV_per_A": 0.057}, "notes_on_the_results": {"warnings": ["AgTaF₆'s bare levels, and so the dipole, are those of its partly filled plane, and may be far from a real surface's. So may the line-up, where the crystals hardly bond.", "The joined cell has rearranged, moving an atom of Ag in AgTaF₆ by 1.3 Å and an atom of S in NiS by 1.2 Å, and another search could end elsewhere."]}, "run_times": ["structure search with the learned potential PET-MAD and D3 (156 atoms): 469 s on 16 vCPUs (Intel Xeon).", "r²SCAN+rVV10 potentials and edges of a bulk crystal in our DFT code (16 atoms): 7 s on 16 vCPUs (AMD EPYC).", "HSE06 band edges of a bulk crystal in our DFT code (16 atoms): 9 s on 16 vCPUs (AMD EPYC).", "r²SCAN+rVV10 relaxation of a slab in our DFT code, 3 runs (60 to 156 atoms): 76 to 310 s each on 16 vCPUs (Intel Xeon).", "r²SCAN+rVV10 single point of a slab in our DFT code (156 atoms): 343 s on 60 vCPUs (Intel Xeon).", "r²SCAN+rVV10 single point of a slab in our DFT code, 2 runs (60 to 96 atoms): 82 to 406 s each on 16 vCPUs (Intel Xeon)."]}